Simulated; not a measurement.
{"formula": "Pt12Ga3Si", "space_group": "P4/mmm", "property": "plasma frequency and Fermi velocity", "method": {"name": "r²SCAN", "program": "The DFT code and BoltzTraP2 26.3.1", "known_error": "In our tests on 28 metals, its plasma frequencies missed the measured ones by 13% in the median and were mostly too high, most of all in the magnets Fe and FeSn, at 1.7 and 2.6 times the measured."}, "notes": ["BoltzTraP2 interpolated the bands from 598 irreducible k-points. The sums over the Fermi surface are at 300 K, without spin–orbit coupling. The plasma frequency is Drude's, unscreened. All electrons are taken to have one mean free path λ, which isn't calculated. Correlations that make electrons heavier are left out."], "values": {"plasma_frequency_eV": 3.25, "rms_fermi_velocity_1e5_m_per_s": 3.36, "resistivity_times_mean_free_path_1e-16_ohm_m2": 16.7, "lowest_plasma_frequency_eV": 3.22, "highest_plasma_frequency_eV": 3.27, "resistivity_times_mean_free_path_along_best_axis_1e-16_ohm_m2": 16.1, "resistivity_times_mean_free_path_along_worst_axis_1e-16_ohm_m2": 17.9}, "structure": {"cell": {"a": 3.9, "c": 15.596}, "sites": [["Pt", "1a", 0, 0, 0], ["Pt", "1b", 0, 0, 0.5], ["Pt", "2g", 0, 0, 0.2522], ["Pt", "4i", 0, 0.5, 0.1255], ["Pt", "4i", 0, 0.5, 0.3782], ["Ga", "1c", 0.5, 0.5, 0], ["Ga", "2h", 0.5, 0.5, 0.2477], ["Si", "1d", 0.5, 0.5, 0.5]], "relaxed_in": "r²SCAN", "starting_structure": "a guess, made by putting other elements into a known structure and scaling its cell"}, "ground_state": {"method": "r²SCAN", "program": "dft", "energy_above_hull_meV_per_atom": 72, "magnetic_order": "none"}, "notes_on_the_results": {"notes": ["The plasma frequency is 3.27 eV in the ab plane and 3.22 along c, with a root mean square of 3.25. On their own k-mesh, these sums have 0.53 states per eV and atom at the Fermi level.", "The resistivity times λ is 16.1 × 10⁻¹⁶ Ω m² in the ab plane and 17.9 along c, with a harmonic mean of 16.7."]}, "run_times": {"this_property": ["r²SCAN single point with band energies, 7 runs (16 atoms, 196 k-points): from 6 s (bands at 44 k-points) to 53 s (bands at 320 k-points) on 16 vCPUs, summing to 3.7 min.", "BoltzTraP2, band interpolation and Boltzmann transport, 4 runs (16 atoms): from 2 s (12 bands, 44 irreducible k-points) to 5 s (13 bands, 598 irreducible k-points) on 4 vCPUs (AMD EPYC), summing to 13 s.", "Together these used 60 vCPU-minutes."]}}